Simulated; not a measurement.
{"subject": "Segregation of Cu to the Σ7 (0001) twist boundary of Ru (hcp)", "series": ["Guests at the Σ7 (0001) twist boundary of Ru (hcp), in which the guest changes", "Cu at the grain boundaries of Ru (hcp), in which the boundary changes", "Cu at the Σ7 (0001) twist boundary of hcp metals, in which the host changes"], "method": "Plane-wave PAW r²SCAN, at a cutoff of 450 eV, with no spin–orbit coupling, zero-point energy or entropy. The periodic cell has 252 sites and one guest for every 1.33 nm² of the boundary, 12.4 Å from its images. Its size is fixed, and its second boundary, whose atoms are held, is 12.9 Å away. The learned potential PET-MAD proposed forms at the boundary from 21 starts. r²SCAN relaxed 6 of those forms, mostly the likeliest to be lowest. The perfect crystal, in a cell of 96 sites, was searched likewise. The starts had the guest both on sites and in holes, and an atom that it replaces goes to the perfect crystal. A guest beside a vacancy wasn't tried, and a large one may lie lower there. Relaxations ran to 0.015 eV/Å, looser than the program's default, on 4 k-points with a Gaussian smearing of 0.25 eV. Each energy is a single point on 20 k-points, at a smearing of 0.15 eV, with a search for lower electronic states, extrapolated to no smearing. In those the program solves a few k-points and interpolates to the rest, which isn't its default, and the search's trials take a coarser mesh. The other cells' meshes are about as dense. The other methods are such single points on r²SCAN's lowest structures, scaled to their own volume of Ru: PBEsol (360 eV, lengths × 0.9954) and RPBE (360 eV, lengths × 1.0116). Neighbours are an element's atoms up to 1.25 times as far as its nearest. A segregation energy is a form's energy less that of the guest's lowest form in the perfect crystal, so a negative one means that the boundary binds it. Whether the guest would dissolve or precipitate isn't tested.", "known_errors": "In our tests on 14 cases in metals, twice the area moved the lowest segregation energy by 0.04 eV on average (6% of the mean size, and at most 0.20 eV), and the change in the work of separation by 0.05 eV on average (5% of the mean size, and at most 0.39 eV). Harder searches on other potentials found a form over 0.05 eV lower, in the bulk or at the boundary, in none of 40 random cases, and on the faces in 1 of 40.", "lab_check": "This sort missed its lab check, of segregation energies in metals. Differences between guests' enthalpies in one metal were off by 0.43 eV, or 139% of their measured size. The median of three of our higher-energy boundaries stood for a polycrystal. Ours is the lowest site's energy at 0 K, while a measurement is made hot, and averages over many sites.", "clean_boundary": {"method": "r²SCAN", "crystal": "hcp", "sigma": 7, "disorientation_deg": 21.79, "energy_J_m2": 1.159, "excess_volume_A": 0.14, "work_of_separation_J_m2": 4.52, "roomiest_hole_radius_A": 1.98, "roomiest_hole_radius_in_the_bulk_A": 1.89, "repeat_in_coincidence_cells": 1, "found_by": "A search of 5,149 trials on interatomic potentials, ranked by the learned PET-MAD, varied the grains' slide, the boundary's number of atoms and its repeat, at the crystal's composition. r²SCAN relaxed the lowest candidates, and this is the lowest of those that ended soundly, or the simplest that ties with it. Another form lies within 3% of its energy."}, "in_the_perfect_crystal": [{"form": "in place of Ru", "r²SCAN": {"site_without_the_guest": {"neighbours": "12 Ru at a mean 2.67 Å", "Voronoi_volume_A3": 13.5}, "guest_to_neighbours_A": {"Ru": [2.65, 2.65, 2.65, 2.65, 2.65, 2.65, 2.71, 2.71, 2.71, 2.71, 2.71, 2.71]}, "guest_Voronoi_volume_A3": 13.6, "largest_move_of_the_host_A": 0.02, "guest_Bader_charge_e": 0.07}}], "at_the_boundary": [{"form": "in place of Ru, 1.2 Å from the plane (the roomiest site)", "such_places_per_nm2": 13.54, "r²SCAN": {"site_without_the_guest": {"neighbours": "10 Ru at a mean 2.65 Å", "Voronoi_volume_A3": 14.1}, "guest_to_neighbours_A": {"Ru": [2.47, 2.57, 2.6, 2.64, 2.67, 2.71, 2.73, 2.73, 2.75, 2.77]}, "guest_Voronoi_volume_A3": 14.3, "largest_move_of_the_host_A": 0.04}}, {"form": "in place of Ru, 1.2 Å from the plane", "such_places_per_nm2": 13.54, "r²SCAN": {"site_without_the_guest": {"neighbours": "12 Ru at a mean 2.71 Å", "Voronoi_volume_A3": 14.0}, "guest_to_neighbours_A": {"Ru": [2.58, 2.65, 2.65, 2.66, 2.67, 2.68, 2.69, 2.72, 2.75, 2.77, 2.77, 3.06]}, "guest_Voronoi_volume_A3": 14.1, "largest_move_of_the_host_A": 0.04, "guest_Bader_charge_e": 0.06}}, {"form": "in place of Ru, 1.1 Å from the plane", "such_places_per_nm2": 4.51, "r²SCAN": {"site_without_the_guest": {"neighbours": "12 Ru at a mean 2.69 Å", "Voronoi_volume_A3": 13.8}, "guest_to_neighbours_A": {"Ru": [2.67, 2.67, 2.68, 2.68, 2.68, 2.68, 2.7, 2.7, 2.7, 2.74, 2.74, 2.74]}, "guest_Voronoi_volume_A3": 13.9, "largest_move_of_the_host_A": 0.04}}, {"form": "in place of Ru, 3.3 Å from the plane (the tightest site)", "such_places_per_nm2": 4.51, "r²SCAN": {"site_without_the_guest": {"neighbours": "12 Ru at a mean 2.66 Å", "Voronoi_volume_A3": 13.3}, "guest_to_neighbours_A": {"Ru": [2.62, 2.62, 2.62, 2.65, 2.65, 2.65, 2.69, 2.69, 2.69, 2.7, 2.7, 2.7]}, "guest_Voronoi_volume_A3": 13.4, "largest_move_of_the_host_A": 0.04, "guest_Bader_charge_e": 0.08}}, {"form": "in place of Ru, 3.3 Å from the plane", "such_places_per_nm2": 13.54, "r²SCAN": {"site_without_the_guest": {"neighbours": "12 Ru at a mean 2.66 Å", "Voronoi_volume_A3": 13.4}, "guest_to_neighbours_A": {"Ru": [2.58, 2.62, 2.64, 2.65, 2.67, 2.68, 2.69, 2.69, 2.7, 2.7, 2.72, 2.74]}, "guest_Voronoi_volume_A3": 13.5, "largest_move_of_the_host_A": 0.08, "guest_Bader_charge_e": 0.08}}, {"form": "in place of Ru, 3.2 Å from the plane", "such_places_per_nm2": 13.54, "r²SCAN": {"site_without_the_guest": {"neighbours": "12 Ru at a mean 2.67 Å", "Voronoi_volume_A3": 13.4}, "guest_to_neighbours_A": {"Ru": [2.58, 2.62, 2.63, 2.64, 2.66, 2.67, 2.68, 2.69, 2.7, 2.71, 2.72, 2.75]}, "guest_Voronoi_volume_A3": 13.4, "largest_move_of_the_host_A": 0.09, "guest_Bader_charge_e": 0.07}}], "cohesion": {"method": "The cell is parted at the weakest cut that was found for the clean boundary (others may be as weak) by 13 Å of vacuum, with a dipole correction, and relaxed. The change in the work of separation is the guest's energy on the faces less that in its lowest form at the boundary (Rice and Wang's measure), so a positive one strengthens it and a negative one embrittles it. This is ideal brittle parting, with no plasticity, and it matters only as far as the guest gathers there. r²SCAN relaxed 3 of the potential's forms on the faces.", "lab_check": "This sort passed its lab check, of the sign of a guest's effect on cohesion in metals. Most of those measurements are loose, and the size of the change is unchecked.", "with_the_guest_in_its_lowest_form_on_or_just_under_either_face": {"form": "in place of Ru, in the outermost plane of a face", "r²SCAN": {"site_without_the_guest": {"neighbours": "9 Ru at a mean 2.66 Å"}, "guest_to_neighbours_A": {"Ru": [2.66, 2.66, 2.66, 2.73, 2.73, 2.73, 2.73, 2.73, 2.73]}, "largest_move_of_the_host_A": 0.04, "guest_Bader_charge_e": 0.02, "change_in_work_function_eV": -0.02}, "change_in_work_of_separation_eV_per_guest": {"r²SCAN": -0.29, "PBEsol": -0.31, "RPBE": -0.32}, "at_this_coverage": {"r²SCAN": {"J_m2": -0.03, "percent_of_the_clean_work": -0.8}}}, "with_the_guest_left_where_that_cut_finds_it": "the same form"}, "structure": {"about": "The lowest form at the boundary, relaxed in r²SCAN, in Å, from the guest outwards. The boundary is normal to z.", "cell": [[12.392, 0.0, 0.0], [-6.196, 10.732, 0.0], [0.0, 0.0, 25.844]], "atoms": "Cu 0.00 0.00 0.00; Ru 0.69 -0.01 2.37; Ru -1.13 1.03 -2.07; Ru -0.24 -1.53 -2.09; Ru 1.51 0.50 -2.10; Ru -2.61 0.53 0.05; Ru -1.75 -2.07 0.10; Ru 1.87 1.99 0.00; Ru 2.69 -0.50 0.03; Ru 0.96 -2.58 0.04; Ru -0.81 2.65 0.02; Ru -2.01 -0.50 2.34; Ru -1.20 1.98 2.36; Ru -0.27 -2.57 2.33; Ru -2.88 -1.01 -2.06; Ru 0.66 3.06 -2.06; Ru 2.41 -2.04 -2.11; Ru 1.49 2.62 2.37; Ru 2.40 -2.04 2.27; Ru 3.27 0.53 2.33; Ru 0.04 0.01 -4.20; Ru -0.84 0.49 4.44; Ru -2.02 -3.57 -2.07; Ru -0.80 -4.53 0.00; Ru -3.78 1.54 -2.11; Ru -2.02 3.58 -2.06; Ru -4.32 -1.59 0.01; Ru 0.66 -4.08 -2.07; Ru 4.18 0.01 -2.07; Ru -3.51 3.07 0.04; Ru 3.31 2.56 -2.07; Ru 0.94 4.59 0.03; Ru -3.79 1.54 2.29; Ru 3.61 -3.03 0.03; Ru 4.47 1.55 0.10; Ru 0.92 -1.54 4.43; Ru -2.92 -3.05 2.35; Ru 1.81 1.04 4.42; Ru -1.72 -2.04 -4.18; Ru -2.61 0.52 -4.20; Ru -0.84 2.57 -4.20; Ru 0.93 -2.55 -4.20; Ru 2.71 -0.51 -4.20; Ru 1.83 2.04 -4.21; Ru -0.26 4.59 2.34; Ru -1.73 -2.04 4.49; Ru -5.22 1.01 0.04; Ru 1.49 -4.54 2.38; Ru -3.48 -4.07 0.03; Ru -4.71 -0.95 2.37; Ru -1.70 5.09 0.09; Ru 0.02 3.07 4.44; Ru 3.59 4.09 0.03; Ru 5.36 -0.94 0.00; Ru 1.86 -5.13 -0.01; Ru -2.92 4.11 2.34; Ru -3.49 0.01 4.44; Ru 4.19 3.07 2.34; Ru -2.62 2.56 4.44; Ru 5.01 -1.59 2.37; Ru 3.57 -1.01 4.44; Ru -1.19 -5.16 2.37; Ru -5.54 -0.51 -2.07; Ru 5.06 -2.53 -2.07; Ru 3.31 -4.59 -2.07; Ru 0.02 -4.08 4.44; Ru 2.41 5.12 -2.11; Ru 2.40 5.11 2.27; Ru -4.37 -1.53 -4.20; Ru -3.49 3.07 -4.19; Ru -0.83 -4.59 -4.21; Ru 0.94 4.60 -4.19; Ru 4.18 -4.09 2.34; Ru 2.70 -3.57 4.44; Ru 3.59 -3.06 -4.19; Ru 2.70 3.59 4.44; Ru 4.48 1.54 -4.18; Ru 4.46 1.54 4.48; Ru -1.13 1.03 -6.34; Ru -4.68 4.08 -2.06; Ru -0.25 -1.53 -6.36; Ru 1.52 0.51 -6.34; Ru 0.64 0.00 6.58; Ru -4.38 -2.54 4.44; Ru -5.26 1.03 -4.19; Ru -3.49 -4.09 -4.19; Ru -1.72 5.11 -4.17; Ru 1.83 -5.11 -4.20; Ru 3.59 4.09 -4.19; Ru 5.36 -1.01 -4.20; Ru -2.03 -0.51 6.57; Ru -2.62 -4.59 4.44; Ru -6.46 1.01 2.34; Ru -5.50 3.57 2.38; Ru -1.14 2.04 6.58; Ru -1.73 5.11 4.48; Ru -2.90 -1.02 -6.34; Ru -0.25 -2.55 6.57; Ru -6.44 2.04 -2.07; Ru 0.65 3.07 -6.33; Ru 2.41 -2.04 -6.36; Ru 6.18 -3.58 0.00; Ru -6.21 3.57 0.00; Ru -5.27 2.04 4.44; Ru 1.51 2.56 6.57; Ru 2.40 -2.04 6.55; Ru 3.29 0.51 6.56; Ru -2.02 -3.57 -6.35; Ru -2.02 3.58 -6.35; Ru -3.79 1.54 -6.37; Ru 0.65 -4.09 -6.34; Ru 3.30 2.56 -6.35; Ru 4.18 0.01 -6.36; Ru 5.36 -3.08 4.44; Ru 6.21 -0.51 4.44; Ru -3.80 1.54 6.55; Ru -4.38 4.62 4.45; Ru -2.91 -3.06 6.57; Ru -0.26 4.60 6.57; Ru 5.95 -5.11 -2.07; Ru 6.89 -3.59 2.38; Ru -4.68 -1.01 6.58; Ru 1.51 -4.59 6.58; Ru -2.91 4.09 6.57; Ru -6.15 3.58 -4.20; Ru 6.24 -3.57 -4.21; Ru 4.17 3.07 6.57; Ru -1.14 -5.11 6.58; Ru 5.05 -1.54 6.58; Ru -5.55 -0.51 -6.34; Ru 0.03 0.00 -8.47; Ru 5.06 -2.54 -6.34; Ru 3.30 -4.59 -6.35; Ru 2.41 5.11 -6.37; Ru 7.72 -3.08 -2.07; Ru 2.40 5.11 6.55; Ru -0.84 0.51 8.71; Ru 4.17 -4.09 6.57; Ru -1.72 -2.04 -8.44; Ru -4.67 4.09 -6.34; Ru -2.62 0.51 -8.48; Ru 0.93 -2.54 -8.48; Ru -0.83 2.58 -8.48; Ru 0.93 -1.53 8.73; Ru -7.34 4.62 -2.07; Ru 1.83 2.03 -8.48; Ru 2.71 -0.51 -8.48; Ru 1.82 1.03 8.71; Ru -1.73 -2.04 8.74; Ru 0.04 3.07 8.72; Ru -7.03 4.08 4.44; Ru -6.45 1.03 6.57; Ru -6.44 2.05 -6.36; Ru -5.56 3.58 6.58; Ru -3.50 0.01 8.73; Ru -2.62 2.56 8.73; Ru 3.58 -1.02 8.73; Ru 0.04 -4.08 8.72; Ru -4.37 -1.54 -8.48; Ru -3.49 3.06 -8.48; Ru 4.47 1.54 -8.44; Ru -0.83 -4.58 -8.48; Ru 0.93 4.61 -8.48; Ru 3.58 -3.06 -8.48; Ru 2.70 -3.57 8.73; Ru 2.70 3.58 8.73; Ru 7.12 -5.12 4.44; Ru 4.47 1.54 8.74; Ru -1.72 5.11 -8.44; Ru -5.26 1.04 -8.48; Ru -3.49 -4.09 -8.48; Ru 3.58 4.09 -8.48; Ru 1.83 -5.12 -8.48; Ru -4.38 -2.55 8.72; Ru 5.37 -1.00 -8.48; Ru 5.95 -5.11 -6.35; Ru 6.83 -3.58 6.58; Ru -2.62 -4.60 8.73; Ru -1.73 5.11 8.74; Ru -5.27 2.05 8.73; Ru 7.72 -3.07 -6.34; Ru 1.50 0.45 -10.55; Ru -1.18 1.08 -10.55; Ru 5.36 -3.07 8.72; Ru -0.26 -1.52 -10.58; Ru 6.23 -0.51 8.72; Ru -7.33 4.61 -6.34; Ru -4.38 4.61 8.72; Ru 0.65 0.00 10.85; Ru 0.71 3.08 -10.55; Ru -2.91 -1.03 -10.58; Ru -2.03 -0.51 10.85; Ru -6.17 3.58 -8.48; Ru 2.41 -2.04 -10.64; Ru -1.15 2.03 10.85; Ru 6.22 -3.57 -8.48; Ru -0.25 -2.54 10.85; Ru 1.51 2.57 10.85; Ru 2.40 -2.04 10.81; Ru 0.71 -4.07 -10.55; Ru -2.00 -3.57 -10.58; Ru -2.00 3.58 -10.58; Ru 3.30 0.51 10.85; Ru 3.28 2.54 -10.58; Ru 4.19 0.01 -10.58; Ru -3.79 1.54 -10.64; Ru -3.79 1.54 10.81; Ru -2.90 -3.07 10.85; Ru -0.25 4.61 10.85; Ru -4.69 -1.00 10.85; Ru 1.51 -4.58 10.85; Ru -5.49 -0.49 -10.55; Ru -7.04 4.09 8.72; Ru 5.01 -2.50 -10.55; Ru -2.90 4.09 10.85; Ru 3.28 -4.61 -10.58; Ru 4.17 3.06 10.85; Ru 2.41 5.11 -10.64; Ru -1.15 -5.12 10.85; Ru 5.05 -1.55 10.85; Ru 2.40 5.11 10.81; Ru -4.70 4.02 -10.55; Ru 4.17 -4.09 10.85; Ru 7.12 -5.11 8.73; Ru -6.46 2.06 -10.58; Ru -6.45 1.03 10.85; Ru -5.54 3.58 10.85; Ru -0.82 0.45 -12.92; Ru 0.94 -1.52 -12.89; Ru 1.86 1.08 -12.92; Ru -1.72 -2.04 -12.83; Ru 5.94 -5.09 -10.58; Ru -0.02 3.08 -12.92; Ru 6.85 -3.58 10.85; Ru -3.51 0.01 -12.89; Ru -2.60 2.54 -12.89; Ru 3.59 -1.03 -12.89; Ru 7.69 -3.13 -10.55; Ru -0.02 -4.07 -12.92; Ru 2.68 -3.57 -12.89; Ru 2.68 3.58 -12.89; Ru 4.47 1.54 -12.83; Ru -7.38 4.66 -10.55; Ru -4.33 -2.50 -12.92; Ru -1.72 5.11 -12.83; Ru -2.60 -4.61 -12.89; Ru -5.26 2.06 -12.89; Ru 6.17 -0.49 -12.92; Ru 5.38 -3.13 -12.92; Ru -4.33 4.66 -12.92; Ru -7.01 4.02 -12.92; Ru 7.14 -5.09 -12.89"}, "run_times": ["relaxations with the learned potential PET-MAD, which propose the guest's sites, 3 runs (96 to 252 atoms): 113 to 502 s each on 16 vCPUs (AMD EPYC).", "r²SCAN relaxation, 3 runs (96 to 97 atoms): 79 to 297 s each on 8 vCPUs (AMD EPYC).", "r²SCAN single point, with a search for lower electronic states, in the DFT code, 2 runs (96 atoms): 659 to 863 s each on 8 vCPUs (AMD EPYC).", "PBEsol stresses of the perfect crystal, for its lattice, in the DFT code (2 atoms): 13 s on 16 vCPUs (AMD EPYC).", "PBEsol single point, with a search for lower electronic states, in the DFT code, 2 runs (96 atoms): 295 to 417 s each on 8 vCPUs (AMD EPYC).", "RPBE stresses of the perfect crystal, for its lattice, in the DFT code (2 atoms): 13 s on 16 vCPUs (AMD EPYC).", "RPBE single point, with a search for lower electronic states, in the DFT code, 2 runs (96 atoms): 255 to 420 s each on 8 vCPUs (AMD EPYC).", "r²SCAN relaxation, 8 runs (252 atoms): 522 to 807 s each on 16 vCPUs (AMD EPYC, Intel Xeon).", "r²SCAN single point, with a search for lower electronic states, in the DFT code, 7 runs (252 atoms): 1,122 to 2,602 s each on 32 vCPUs (AMD EPYC, Intel Xeon).", "PBEsol single point, with a search for lower electronic states, in the DFT code, 4 runs (252 atoms): 41 to 59 s each on one H200.", "RPBE single point, with a search for lower electronic states, in the DFT code, 4 runs (252 atoms): 43 to 63 s each on one H200.", "r²SCAN relaxation, 5 runs (252 to 253 atoms): 20 to 26 s each on one H200.", "r²SCAN single point, with a search for lower electronic states, in the DFT code, 2 runs (252 atoms): 132 to 146 s each on one H200."]}